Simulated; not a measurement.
{"material": "amorphous Si₇₃Y₂₇ oxide", "family": "silicate, aluminate and oxynitride glasses", "design": {"Al": 0, "Mg": 0, "Sr": 0, "La": 0, "Y": 27, "Sc": 0, "Ta": 0, "Ti": 0, "nitrogen": 0}, "nominal_atomic_percent": {"Si": 25.48, "Y": 9.42, "O": 65.1}, "method": "One small cell of this glass, which a learned potential quenched from the melt. r²SCAN in the DFT code relaxed the atoms without spin, in a cell whose volume the potential had set, and HSE06 was run on the result. A gap lies between a cell's highest filled and lowest empty levels at Γ, so tail and defect states count. The formation energy is from the elements' crystals and O₂ and N₂ molecules, with no correction. The quench is many orders of magnitude faster than any real melt's, and the glass has no hydrogen or pores, so a deposited film may be denser or lighter. This composition may crystallise or unmix when it is really melted.", "check_against_measurements": "None of these values has been checked against measurements.", "atoms_in_the_cell": {"O": 52, "Si": 20, "Y": 8}, "shows_crystalline_order": false, "formation_energy_ev_per_atom": -3.16, "r2scan_gap_ev": 4.816, "hse06_gap_ev": 5.898, "relaxation": {"converged": true, "steps": 9, "energy_change_ev": -0.09, "largest_force_left_ev_per_angstrom": 0.038}, "structure_from_the_learned_potential": {"cubic_cell_side_angstrom": 10.503, "positions_angstrom": {"O": [[2.978, 0.278, 5.167], [6.18, 5.646, 9.595], [3.847, 3.912, 2.957], [5.376, 10.108, 0.764], [3.524, 7.049, 5.46], [5.101, 6.709, 7.457], [8.948, 3.383, 1.952], [1.043, 7.628, 5.076], [10.3, 1.37, 0.903], [8.912, 7.546, 9.724], [8.059, 1.802, 6.329], [5.383, 5.831, 3.659], [3.238, 1.268, 2.728], [8.027, 9.669, 0.539], [4.362, 9.193, 6.797], [1.888, 2.664, 4.327], [10.142, 0.118, 6.499], [6.106, 7.839, 5.365], [7.322, 3.779, 7.967], [1.806, 1.526, 9.746], [5.093, 8.143, 9.629], [3.996, 1.25, 7.32], [10.384, 10.314, 9.092], [2.915, 8.852, 0.503], [7.927, 7.38, 7.263], [8.541, 7.774, 4.638], [3.435, 9.072, 3.297], [1.856, 5.157, 5.093], [8.802, 7.527, 1.916], [9.958, 2.466, 9.152], [6.807, 9.497, 2.882], [5.015, 3.34, 8.76], [3.606, 5.999, 9.481], [4.98, 7.559, 1.647], [0.115, 8.919, 0.853], [1.975, 6.383, 7.459], [10.109, 3.532, 5.098], [1.953, 9.908, 7.457], [6.452, 3.701, 2.646], [1.27, 7.107, 9.918], [7.657, 9.776, 6.197], [10.36, 8.201, 7.635], [7.176, 1.372, 1.684], [1.567, 4.531, 9.473], [5.428, 3.518, 5.106], [9.062, 0.387, 4.176], [1.499, 7.199, 2.11], [1.09, 10.379, 3.325], [9.7, 5.576, 8.081], [1.423, 3.278, 6.916], [7.084, 3.438, 0.086], [1.49, 3.261, 1.927]], "Si": [[3.301, 10.426, 6.688], [1.187, 3.686, 5.379], [1.506, 8.042, 0.72], [0.242, 1.172, 9.876], [0.348, 9.731, 7.654], [2.703, 10.451, 3.596], [7.414, 2.966, 1.605], [7.648, 8.186, 5.906], [1.952, 6.596, 5.868], [8.716, 0.438, 5.743], [2.691, 2.791, 2.893], [6.394, 4.063, 9.268], [5.029, 6.645, 9.063], [6.84, 10.301, 1.511], [4.761, 7.737, 6.289], [5.317, 4.213, 3.67], [4.567, 8.709, 0.571], [9.26, 7.108, 8.186], [9.05, 8.406, 0.566], [2.043, 6.003, 9.038]], "Y": [[10.358, 8.498, 3.489], [0.036, 3.731, 0.398], [5.951, 2.413, 6.797], [2.852, 2.824, 8.525], [3.442, 6.971, 3.14], [6.864, 7.405, 3.038], [9.424, 3.527, 7.3], [10.282, 1.783, 3.064]]}}, "structure_relaxed_by_dft": {"cubic_cell_side_angstrom": 10.503, "positions_angstrom": {"O": [[2.913, 0.208, 5.178], [6.18, 5.654, 9.572], [3.873, 3.906, 2.887], [5.359, 10.133, 0.77], [3.516, 7.06, 5.438], [5.069, 6.701, 7.461], [8.951, 3.397, 1.897], [1.045, 7.648, 5.078], [10.271, 1.356, 0.923], [8.914, 7.537, 9.717], [8.052, 1.806, 6.266], [5.373, 5.822, 3.657], [3.303, 1.245, 2.766], [8.004, 9.666, 0.516], [4.336, 9.185, 6.816], [2.062, 2.662, 4.439], [10.146, 0.195, 6.544], [6.091, 7.858, 5.38], [7.311, 3.774, 7.94], [1.766, 1.594, 9.82], [5.137, 8.169, 9.631], [3.971, 1.244, 7.299], [10.377, 10.314, 9.112], [2.92, 8.848, 0.481], [7.899, 7.344, 7.265], [8.52, 7.759, 4.64], [3.47, 9.069, 3.279], [1.81, 5.167, 5.107], [8.788, 7.547, 1.9], [9.939, 2.479, 9.175], [6.808, 9.504, 2.865], [4.993, 3.37, 8.716], [3.604, 6.061, 9.515], [4.996, 7.572, 1.631], [0.11, 8.93, 0.85], [1.984, 6.399, 7.463], [10.177, 3.407, 5.044], [1.938, 9.917, 7.504], [6.489, 3.711, 2.643], [1.245, 7.117, 9.913], [7.689, 9.759, 6.233], [10.31, 8.23, 7.59], [7.189, 1.376, 1.68], [1.602, 4.541, 9.478], [5.394, 3.482, 5.069], [9.11, 0.295, 4.198], [1.509, 7.224, 2.095], [1.11, 10.382, 3.285], [9.709, 5.587, 8.041], [1.386, 3.3, 6.96], [7.028, 3.43, 0.057], [1.474, 3.18, 2.05]], "Si": [[3.269, 10.412, 6.699], [1.229, 3.658, 5.4], [1.502, 8.062, 0.707], [0.206, 1.18, 9.892], [0.333, 9.753, 7.663], [2.714, 10.431, 3.591], [7.421, 2.971, 1.562], [7.638, 8.176, 5.916], [1.947, 6.607, 5.864], [8.725, 0.424, 5.756], [2.743, 2.754, 2.955], [6.374, 4.071, 9.231], [5.033, 6.67, 9.07], [6.831, 10.31, 1.498], [4.742, 7.733, 6.288], [5.322, 4.208, 3.641], [4.572, 8.728, 0.562], [9.248, 7.111, 8.176], [9.045, 8.423, 0.551], [2.052, 6.021, 9.044]], "Y": [[10.345, 8.526, 3.506], [0.129, 3.696, 0.439], [5.944, 2.396, 6.766], [2.836, 2.808, 8.534], [3.455, 6.984, 3.106], [6.878, 7.421, 3.029], [9.43, 3.502, 7.292], [10.261, 1.784, 3.105]]}}, "run_times": ["a learned potential's quench at 7 K/ps in LAMMPS, 4 melts to a run, 4 runs (401 atoms): 3,429 to 5,124 s each on 4 vCPUs (AMD EPYC).", "a learned potential's quench of 6 small cells in LAMMPS (80 atoms): 300 s on 4 vCPUs (AMD EPYC).", "r²SCAN relaxation, 6 runs (78 to 83 atoms): 43 to 72 s each on 16 vCPUs (AMD EPYC, Intel Xeon).", "r²SCAN single point, 6 runs (78 to 83 atoms): 6 to 10 s each on 16 vCPUs (AMD EPYC, Intel Xeon).", "HSE06 single point, 6 runs (78 to 83 atoms): 12 to 21 s each on 16 vCPUs (AMD EPYC)."]}